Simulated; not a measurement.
{"formula": "Ti4Sn(PO4)6", "space_group": "R-3", "property": "orbital make-up of the electronic states", "method": {"name": "r²SCAN, with Löwdin's projections of the states", "program": "our DFT code", "known_error": "In our tests on 61 crystals, our DFT code and VASP agreed within 0.05 eV on a centre and 1 point on a share nine times in ten, but another choice of orbitals often changes a share by 10 to 60% of itself, and typically moves a centre by 0.1 eV, or by 0.3 for an early metal's d and 0.7 for a metal's p."}, "notes": ["Our DFT code projects the states on free atoms' orbitals, made orthogonal by Löwdin's method, and our own script averages over energy, so counts and shares are approximate.", "A shell's centre is the mean energy of the middle 80% of its filled states, over all its element's atoms, and its marks are the means around their 10% and 90% points. Its count includes its share of the bonds, so a formally empty shell has one too.", "What a shell has below the lowest energy that is counted, as in the 2s bands of N, O and F, is left out, so its count can be short.", "Energies are from the valence-band top, and states are counted down to −12 eV, or −17 for Sn 5s. A shell may have gaps between its marks, so its centre is a mean and needn't be a level. Weight in a distant band can pull a mark far out, and the centre too.", "The shares of the highest filled and the lowest empty state are means over any states that are degenerate with them. Those within 0.3 eV can differ, since a flatter band nearby can outweigh that state.", "The rest of the states lies in shells that aren't named, such as most elements' outer s, or in no orbital, as between the atoms. Most metals' empty p shells aren't projected on, so their neighbours' counts and shares take in part of that weight.", "These states are calculated without spin–orbit coupling, which would split Sn 5p.", "The remaining notes are on the crystal's structure and ground state.", "The gap in r²SCAN is typically 20 to 30% too narrow, by our tests."], "values": {"filled_shells": {"Ti 3d": {"electrons_per_atom": 1.9, "centre_eV": -4.25, "lower_mark_eV": -7.5, "upper_mark_eV": -1.6}, "Sn 5s": {"electrons_per_atom": 1.9, "centre_eV": -3.1, "lower_mark_eV": -7.1, "upper_mark_eV": -0.1}, "Sn 5p": {"electrons_per_atom": 0.8, "centre_eV": -3.9, "lower_mark_eV": -7.2, "upper_mark_eV": -1.9}, "P 3p": {"electrons_per_atom": 1.0, "centre_eV": -5.54, "lower_mark_eV": -6.6, "upper_mark_eV": -2.7}, "O 2p": {"electrons_per_atom": 5.0, "centre_eV": -3.25, "lower_mark_eV": -6.8, "upper_mark_eV": -0.9}}, "shares_within_0.3_eV_of_the_valence_band_top_percent": {"O 2p": 56, "Sn 5s": 36, "Ti 3d": 3, "the rest": 4}, "shares_within_0.3_eV_of_the_conduction_band_bottom_percent": {"Ti 3d": 81, "O 2p": 12, "P 3p": 2, "Sn 5p": 1, "the rest": 3}, "shares_of_the_highest_filled_state_percent": {"O 2p": 61, "Sn 5s": 33, "Ti 3d": 4, "the rest": 2}, "shares_of_the_lowest_empty_state_percent": {"Ti 3d": 84, "O 2p": 9, "P 3p": 3, "Sn 5p": 1, "the rest": 4}}, "structure": {"cell": {"a": 8.359, "c": 22.544}, "sites": [["Ti", "6c", 0, 0, 0.1492], ["Ti", "6c", 0, 0, 0.3555], ["Sn", "3a", 0, 0, 0], ["P", "18f", 0.0037, 0.2856, 0.7479], ["O", "18f", 0.0102, 0.1855, 0.09], ["O", "18f", 0.0118, 0.8172, 0.194], ["O", "18f", 0.0684, 0.2169, 0.4013], ["O", "18f", 0.0729, 0.2158, 0.697]], "relaxed_in": "r²SCAN", "starting_structure": "a guess, made by putting other elements into another crystal's structure, and relaxing or resizing it with learned potentials"}, "ground_state": {"method": "r²SCAN", "program": "our DFT code", "energy_above_hull_meV_per_atom": 0, "magnetic_order": "none"}, "run_times": {"this_property": ["Our DFT code, r²SCAN single point with density of states (35 atoms, 4×4×4 k-mesh, 8×8×8 k-mesh for the density of states): 54 s on 16 vCPUs (AMD EPYC)."]}}